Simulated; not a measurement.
{"series": "On bare anatase TiO₂(101), a reagent converts the oxide: one Ti atom leaves with Cl ligands, and the rest of the reagent stays", "what_changes": "the reagent", "about": "These values are gathered from the members' own records, and the series may have further members that aren't given here. A pair of members is compared in the methods that have both. The methods disagree on it if two put it in opposite orders, each by more than any stated margin, and it's otherwise too close to tell if one is within that margin. Signs are counted likewise. A percentage is null where the mean size is within the margin. Agreement between methods doesn't show that they're right.", "quantities": [{"quantity": "the energy of the conversion, in eV", "methods_and_checks": ["A model of a step in thermal atomic layer etching. Materials and reagents are varied systematically, so this pair needn't be a known or workable etch. Each value is the energy of its equation's right side less the left, so a large positive one is a very unfavourable step. What isn't in square brackets is a gas. Each gas is the one written molecule, though some would condense or form dimers, as those of Al and Ga do strongly. A conversion counts from the free reagent and the bare surface, so it includes the binding of all that stays. The merely adsorbed reagent may lie far lower, so a negative value doesn't show that the oxide is etched. Plane-wave PAW DFT, with no zero-point terms. Learned potentials proposed the structures, r²SCAN+rVV10 converged them, and any other method is a single point on those. RPBE has no dispersion term, so can put a state that dispersion binds, as it does a large adsorbed molecule, far too high. This sort of step hasn't been checked against measurements on surfaces. With two or more ligands on the atom, one search alone can miss a far lower form. "], "members": [{"member": "AlCl₃", "note": "[surface] + 2 AlCl₃ → [converted surface, 2 Cl] + TiCl₄.", "r²SCAN+rVV10": -3.54, "HSE06-D3(BJ)": -3.49, "rev-vdW-DF2": -3.18, "RPBE": -2.1, "ωB97M-V": -3.37}, {"member": "GaCl₃", "note": "[surface] + 2 GaCl₃ → [converted surface, 2 Cl] + TiCl₄.", "r²SCAN+rVV10": -1.35, "HSE06-D3(BJ)": -1.16, "rev-vdW-DF2": -0.83, "RPBE": 0.26, "ωB97M-V": -1.09}, {"member": "HfCl₄", "note": "[surface] + HfCl₄ → [converted surface] + TiCl₄.", "r²SCAN+rVV10": 0.09, "HSE06-D3(BJ)": 0.17, "rev-vdW-DF2": 0.11, "RPBE": 0.3, "ωB97M-V": 0.16}, {"member": "NbCl₅", "note": "[surface] + NbCl₅ → [converted surface, 1 Cl] + TiCl₄.", "r²SCAN+rVV10": -0.91, "HSE06-D3(BJ)": -0.96, "rev-vdW-DF2": -0.81, "RPBE": -0.61, "ωB97M-V": -1.01}, {"member": "SiCl₄", "note": "[surface] + SiCl₄ → [converted surface] + TiCl₄.", "r²SCAN+rVV10": 0.0, "HSE06-D3(BJ)": 0.21, "rev-vdW-DF2": -0.07, "RPBE": -0.11, "ωB97M-V": 0.15}, {"member": "SnCl₄", "note": "[surface] + SnCl₄ → [converted surface] + TiCl₄.", "r²SCAN+rVV10": 1.57, "HSE06-D3(BJ)": 1.79, "rev-vdW-DF2": 1.66, "RPBE": 1.8, "ωB97M-V": 1.82}, {"member": "TaCl₅", "note": "[surface] + TaCl₅ → [converted surface, 1 Cl] + TiCl₄.", "r²SCAN+rVV10": -1.15, "HSE06-D3(BJ)": -1.18, "rev-vdW-DF2": -1.02, "RPBE": -0.8, "ωB97M-V": -1.2}, {"member": "WCl₆", "note": "[surface] + WCl₆ → [converted surface, 2 Cl] + TiCl₄.", "r²SCAN+rVV10": -1.53, "HSE06-D3(BJ)": -1.52, "rev-vdW-DF2": -1.29, "RPBE": -1.09, "ωB97M-V": -1.72}, {"member": "ZrCl₄", "note": "[surface] + ZrCl₄ → [converted surface] + TiCl₄.", "r²SCAN+rVV10": 0.19, "HSE06-D3(BJ)": 0.16, "rev-vdW-DF2": 0.16, "RPBE": 0.35, "ωB97M-V": 0.17}], "agreement": {"margin": 0.03, "all methods but RPBE": {"on_each_member's_sign": {"agree": 8, "disagree": 1}, "on_each_pair's_order": {"agree": 31, "disagree": 3, "too_close_to_tell": 2}}, "all methods": {"on_each_member's_sign": {"agree": 7, "disagree": 2}, "on_each_pair's_order": {"agree": 30, "disagree": 5, "too_close_to_tell": 1}}, "HSE06-D3(BJ) against r²SCAN+rVV10": {"on_each_member's_sign": {"agree": 8, "disagree": 0, "too_close_to_tell": 1}, "on_each_pair's_order": {"agree": 32, "disagree": 2, "too_close_to_tell": 2}, "mean_difference": 0.0722, "mean_absolute_difference_as_percent_of_the_mean_size": 8.4, "mean_absolute_difference_in_changes_between_members_as_percent_of_their_mean_size": 7.8}, "rev-vdW-DF2 against r²SCAN+rVV10": {"on_each_member's_sign": {"agree": 8, "disagree": 0, "too_close_to_tell": 1}, "on_each_pair's_order": {"agree": 34, "disagree": 1, "too_close_to_tell": 1}, "mean_difference": 0.151, "mean_absolute_difference_as_percent_of_the_mean_size": 15.1, "mean_absolute_difference_in_changes_between_members_as_percent_of_their_mean_size": 13.5}, "ωB97M-V against r²SCAN+rVV10": {"on_each_member's_sign": {"agree": 8, "disagree": 0, "too_close_to_tell": 1}, "on_each_pair's_order": {"agree": 32, "disagree": 1, "too_close_to_tell": 3}, "mean_difference": 0.06, "mean_absolute_difference_as_percent_of_the_mean_size": 12.2, "mean_absolute_difference_in_changes_between_members_as_percent_of_their_mean_size": 11.7}, "RPBE against r²SCAN+rVV10": {"on_each_member's_sign": {"agree": 7, "disagree": 1, "too_close_to_tell": 1}, "on_each_pair's_order": {"agree": 33, "disagree": 3}, "mean_difference": 0.514, "mean_absolute_difference_as_percent_of_the_mean_size": 47.0, "mean_absolute_difference_in_changes_between_members_as_percent_of_their_mean_size": 38.1}}}]}